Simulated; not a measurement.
{"material": "P6₃/mmc Sc₂O₂S(0001) on 4H SiC(0001)A", "family": "junctions of semiconductors and insulators", "design": {"substrate": "SiC 4H", "film": "Sc2O2S", "fit": 1}, "method": "One abrupt interface between two stoichiometric slabs in vacuum, at 0 K, with the film strained to the substrate. Indices are on the axes of each space group's standard setting. Each crystal was relaxed beforehand in r²SCAN+rVV10 in VASP. The learned potential PET-MAD ranked its faces and endings, and with D3 chose the arrangement, and but for magnetic metals and some other magnets set the film's thinning and inner displacements and each slab's far face, which DFT holds as they are. r²SCAN+rVV10 in our DFT code (PAW, 480 eV, dipole correction) relaxed up to 6 Å on each side of the interface, and the same atoms of each slab alone, for up to three pairs of endings. The values are those of the pair with the highest work of separation less the cost of its two cuts, which is the potential's less what the bare slabs gain in DFT. Band edges are those of the unstrained bulk crystals in HSE06, plus any spin–orbit shift from r²SCAN in VASP, lined up by the atoms' potentials in each slab's middle, and followed to the interface along any field there.", "check_against_measurements": {"summary": "The valence offsets were compared with published measurements on 103 pairs, whatever face was measured, and the conduction offsets on 40, many of them derived from measured gaps. They were 0.91 and 0.93 eV off (root mean square). Half of the valence offsets were within 0.38 eV, but 19 missed by over 1 eV, and the worst by 3.9 eV. Sorted afterwards, those with a face that is said to be made neutral by a partly filled plane, or with a warning of a field, did no better than predicting no change, and those with a gap of over 6 eV were about 1.2 eV off. The work and the dipole are unchecked. About a fifth of the library was added after this comparison: most of its magnets, ordered alloys and semimetals, every crystal of over 24 atoms, and those with Pr, Nd or a noble gas.", "properties": {"valence offset": {"bar": "missed, with a mean error in a change of 0.92 eV, against a bar of 0.35 and 1.76 for predicting no change", "least_change_taken_as_resolved": "0.95 eV"}, "conduction offset": {"bar": "missed, with a mean error in a change of 0.70 eV, against a bar of 0.35 and 1.42 for predicting no change", "least_change_taken_as_resolved": "0.95 eV"}}}, "warnings": ["Nothing tests how far the two crystals would react in time, or whether this interface could be grown. Other faces, endings or oxygen contents can give very different values."], "caution": "Some of these results are doubtful; see the notes after them.", "substrate": {"formula": "SiC", "space_group": "P6_3mc (4H)", "lattice_lengths_A": [3.074, 3.074, 10.063], "face": "(0001)A", "cells_in_the_ending": 4, "outer_planes_before_relaxing": "Si₃, C₄ at 0.6 Å, Si₄ at 2.5 Å", "on_the_relaxed_bare_face": "each element's outermost atom lies at a depth of 0.0 Å for Si and 0.2 Å for C", "hse06_gap_eV": 3.14, "r2scan_rvv10_gap_without_spin_orbit_coupling_eV": 2.57, "spin_orbit_coupling_included": false, "bare_ionisation_energy_eV": 5.19, "bare_electron_affinity_eV": 2.05}, "film": {"formula": "Sc2O2S", "space_group": "P6_3/mmc", "lattice_lengths_A": [3.527, 3.527, 12.538], "face": "(0001)", "cells_in_the_ending": 1, "outer_planes_before_relaxing": "O, Sc at 0.5 Å, S at 2.3 Å", "on_the_relaxed_bare_face": "each element's outermost atom lies at a depth of 0.0 Å for O, 0.6 Å for Sc and 2.3 Å for S", "note": "The lattice lengths are the unstrained crystal's, and the bare levels the strained film's.", "hse06_gap_eV": 3.24, "r2scan_rvv10_gap_without_spin_orbit_coupling_eV": 2.39, "spin_orbit_coupling_included": false, "bare_ionisation_energy_eV": 5.97, "bare_electron_affinity_eV": 2.73}, "fit": "3 cells of Sc₂O₂S(0001) on 4 of SiC(0001)A, with [01-10] along [11-20], in 32.7 Å² and 125 atoms; the film is strained by +0.6% and +0.6% in the plane and −0.4% along its normal", "values": {"valence_offset_eV": -0.75, "conduction_offset_eV": -0.65, "work_of_separation_J_per_m2": 3.94, "shortest_distance_across_A": 1.71, "interface_dipole_eV": 0.04, "alignment": "staggered (type II), with the lower conduction edge in Sc₂O₂S and the higher valence edge in SiC"}, "standard_errors": {"valence_offset_eV": 0.06, "conduction_offset_eV": 0.06, "interface_dipole_eV": 0.06}, "definitions": {"valence_offset_eV": "The film's valence edge less the substrate's.", "conduction_offset_eV": "The film's conduction edge less the substrate's.", "work_of_separation_J_per_m2": "The energy to part the interface into two relaxed slabs, with the film still strained.", "shortest_distance_across_A": "The shortest distance between an atom of the substrate and one of the film.", "interface_dipole_eV": "How far joining raises the film's levels against the substrate's, from where a common vacuum level puts them.", "standard_errors": "Rough allowances for tied endings, a field in a slab, charge in r²SCAN's bands or a semimetal's gap on the k-mesh. They aren't statistical, and leave out the method's own error."}, "search": ["the learned potential PET-MAD, with D3's dispersion, relaxed 30 placings of 3 pairs of endings, and has a work of separation of 3.71 J/m² for this one", "SiC(0001)A is made neutral by a partly filled outer plane, and ends, before relaxing and in 4 cells of its face, in Si₃, C₄ at 0.6 Å, Si₄ at 2.5 Å", "Sc₂O₂S ends, before relaxing and in one cell of its face, in O, Sc at 0.5 Å, S at 2.3 Å"], "other_endings": [], "bonding": "shortest distance across 1.71 Å (O–Si, the film's atom first); contacts within 1.17 times their covalent radii and 0.7 Å of both atoms' shortest: O–Si 9.2 per nm² at 1.71 Å, Sc–C 9.2 per nm² at 2.13 Å", "structure": {"cell_A": [[6.148, 0.0, 0.0], [-3.074, 5.324, 0.0], [0.0, 0.0, 57.6]], "symbols": "Si C C C C Si Si Si Si C C C C Si Si Si Si C C C C Si Si Si Si C C C C Si Si Si Si C C C C Si Si Si Si C C C C Si Si Si Si C C C C Si Si Si Si C C C C Si Si Si Si C C C C Si Si Si Si C C C C Si Si Si O Sc S Sc O O Sc S Sc O O Sc S Sc O O Sc S Sc O O Sc S Sc O O Sc S Sc O O Sc S Sc O O Sc S Sc O O Sc S Sc O", "substrate_atoms": 80, "positions_from_the_learned_potential_A": [[3.07, 1.77, 7.14], [4.51, 0.94, 8.07], [3.07, 3.44, 8.07], [1.63, 0.94, 8.07], [-0.0, 3.55, 8.21], [3.07, 5.32, 8.42], [-1.46, 2.71, 8.76], [-0.0, 5.22, 8.76], [1.45, 2.71, 8.76], [3.07, 5.32, 10.47], [4.6, 2.66, 10.64], [3.07, 0.01, 10.64], [1.54, 2.66, 10.64], [1.55, 4.44, 11.21], [3.07, 1.77, 11.24], [-1.55, 4.44, 11.21], [-0.0, 1.76, 11.21], [1.54, 4.44, 13.11], [3.07, 1.77, 13.11], [-1.54, 4.44, 13.11], [-0.0, 1.77, 13.11], [0.0, 0.0, 13.73], [-1.54, 2.66, 13.73], [3.07, -0.0, 13.73], [1.54, 2.66, 13.73], [0.0, 0.0, 15.62], [-1.54, 2.66, 15.62], [3.07, -0.0, 15.62], [1.54, 2.66, 15.62], [4.61, 0.89, 16.25], [3.07, 3.55, 16.25], [1.54, 0.89, 16.25], [-0.0, 3.55, 16.25], [4.61, 0.89, 18.14], [3.07, 3.55, 18.14], [1.54, 0.89, 18.14], [-0.0, 3.55, 18.14], [0.0, 0.0, 18.77], [-1.54, 2.66, 18.77], [3.07, -0.0, 18.77], [1.54, 2.66, 18.77], [0.0, 0.0, 20.65], [-1.54, 2.66, 20.65], [3.07, -0.0, 20.65], [1.54, 2.66, 20.65], [1.54, 4.44, 21.28], [3.07, 1.77, 21.28], [-1.54, 4.44, 21.28], [-0.0, 1.77, 21.28], [1.54, 4.44, 23.17], [3.07, 1.77, 23.17], [-1.54, 4.44, 23.17], [-0.0, 1.77, 23.17], [0.0, 0.0, 23.8], [-1.54, 2.66, 23.8], [3.07, -0.0, 23.8], [1.54, 2.66, 23.8], [0.0, 0.0, 25.68], [-1.54, 2.66, 25.68], [3.07, -0.0, 25.68], [1.54, 2.66, 25.68], [4.61, 0.88, 26.31], [3.07, 3.55, 26.31], [1.54, 0.89, 26.32], [0.0, 3.55, 26.31], [4.63, 0.88, 28.2], [3.06, 3.54, 28.2], [1.54, 0.89, 28.2], [-0.0, 3.56, 28.2], [3.08, 5.3, 28.84], [-1.54, 2.66, 28.8], [3.09, 0.01, 28.84], [1.52, 2.67, 28.84], [-3.03, 5.29, 30.7], [-1.54, 2.66, 30.69], [3.08, 0.06, 30.71], [1.49, 2.64, 30.7], [3.03, 1.81, 31.24], [-1.48, 4.46, 31.24], [-0.01, 1.72, 31.24], [-0.52, 4.45, 50.46], [1.53, 0.89, 49.89], [3.58, 0.89, 48.11], [1.53, 0.89, 46.33], [-0.52, 4.44, 45.82], [1.54, 0.89, 44.19], [-0.51, 4.44, 43.67], [3.59, 0.89, 41.88], [-0.51, 4.44, 40.09], [1.54, 0.9, 39.58], [-0.51, 4.44, 37.94], [1.54, 0.9, 37.47], [3.59, 0.88, 35.63], [1.54, 0.89, 34.1], [-1.3, 4.43, 32.93], [-0.52, 0.9, 50.46], [4.61, 2.67, 49.89], [0.51, 2.67, 48.11], [4.61, 2.67, 46.33], [5.63, 0.89, 45.82], [-1.54, 2.67, 44.19], [-0.51, 0.89, 43.67], [0.51, 2.67, 41.88], [-0.51, 0.89, 40.09], [-1.54, 2.67, 39.58], [-0.51, 0.89, 37.94], [-1.54, 2.67, 37.47], [0.52, 2.68, 35.63], [-1.54, 2.67, 34.08], [-0.13, 1.58, 32.93], [2.56, 2.67, 50.46], [1.53, 4.44, 49.89], [3.58, 4.44, 48.11], [1.53, 4.44, 46.33], [2.56, 2.67, 45.82], [1.54, 4.44, 44.19], [2.56, 2.67, 43.67], [-2.56, 4.44, 41.88], [2.56, 2.67, 40.09], [1.54, 4.44, 39.58], [2.56, 2.67, 37.94], [1.54, 4.45, 37.44], [3.57, 4.44, 35.63], [1.54, 4.43, 31.85], [2.96, 1.99, 32.93]], "relaxed_positions_A": [[3.07, 1.77, 7.14], [4.51, 0.94, 8.07], [3.07, 3.44, 8.07], [1.63, 0.94, 8.07], [-0.0, 3.55, 8.21], [3.07, 5.32, 8.42], [-1.46, 2.71, 8.76], [-0.0, 5.22, 8.76], [1.45, 2.71, 8.76], [3.07, 5.32, 10.47], [4.6, 2.66, 10.64], [3.07, 0.01, 10.64], [1.54, 2.66, 10.64], [1.55, 4.44, 11.21], [3.07, 1.77, 11.24], [-1.55, 4.44, 11.21], [-0.0, 1.76, 11.21], [1.54, 4.44, 13.11], [3.07, 1.77, 13.11], [-1.54, 4.44, 13.11], [0.0, 1.77, 13.11], [0.0, 0.0, 13.73], [-1.54, 2.66, 13.73], [3.07, 0.0, 13.73], [1.54, 2.66, 13.73], [0.0, 0.0, 15.62], [-1.54, 2.66, 15.62], [3.07, 0.0, 15.62], [1.54, 2.66, 15.62], [4.61, 0.89, 16.25], [3.07, 3.55, 16.25], [1.54, 0.89, 16.25], [0.0, 3.55, 16.25], [4.61, 0.89, 18.14], [3.07, 3.55, 18.14], [1.54, 0.89, 18.14], [0.0, 3.55, 18.14], [0.0, 0.0, 18.77], [-1.54, 2.66, 18.77], [3.07, 0.0, 18.77], [1.54, 2.66, 18.77], [0.0, 0.0, 20.65], [-1.54, 2.66, 20.65], [3.07, 0.0, 20.65], [1.54, 2.66, 20.65], [1.54, 4.44, 21.28], [3.07, 1.77, 21.28], [-1.54, 4.44, 21.28], [0.0, 1.77, 21.28], [1.54, 4.44, 23.17], [3.07, 1.77, 23.17], [-1.54, 4.44, 23.17], [0.0, 1.77, 23.17], [0.0, 0.0, 23.8], [-1.54, 2.66, 23.8], [3.07, 0.0, 23.8], [1.54, 2.66, 23.8], [0.0, 0.0, 25.68], [-1.54, 2.66, 25.68], [3.07, 0.0, 25.68], [1.54, 2.66, 25.68], [4.61, 0.89, 26.32], [3.07, 3.55, 26.32], [1.54, 0.89, 26.32], [-0.0, 3.55, 26.32], [4.62, 0.89, 28.21], [3.07, 3.54, 28.21], [1.54, 0.89, 28.2], [-0.0, 3.56, 28.21], [3.08, 5.31, 28.84], [-1.54, 2.66, 28.81], [3.09, 0.01, 28.85], [1.52, 2.67, 28.84], [-3.03, 5.3, 30.72], [-1.54, 2.66, 30.72], [3.07, 0.05, 30.72], [1.5, 2.63, 30.72], [3.03, 1.8, 31.26], [-1.49, 4.46, 31.26], [-0.0, 1.73, 31.26], [-0.52, 4.44, 50.5], [1.53, 0.89, 49.93], [3.58, 0.89, 48.15], [1.53, 0.89, 46.37], [-0.52, 4.44, 45.86], [1.54, 0.89, 44.23], [-0.51, 4.44, 43.71], [3.59, 0.89, 41.92], [-0.51, 4.44, 40.13], [1.54, 0.89, 39.62], [-0.51, 4.44, 38.0], [1.54, 0.89, 37.5], [3.59, 0.89, 35.69], [1.54, 0.89, 34.11], [-1.34, 4.44, 32.96], [-0.52, 0.89, 50.5], [4.61, 2.66, 49.93], [0.51, 2.66, 48.15], [4.61, 2.66, 46.37], [5.63, 0.89, 45.86], [-1.54, 2.66, 44.23], [-0.51, 0.89, 43.71], [0.51, 2.66, 41.92], [-0.51, 0.89, 40.13], [-1.54, 2.66, 39.62], [-0.52, 0.89, 38.0], [-1.54, 2.66, 37.5], [0.51, 2.67, 35.69], [-1.54, 2.66, 34.08], [-0.1, 1.61, 32.96], [2.56, 2.67, 50.5], [1.53, 4.44, 49.93], [3.58, 4.44, 48.15], [1.53, 4.44, 46.37], [2.56, 2.66, 45.86], [1.54, 4.44, 44.23], [2.56, 2.66, 43.71], [-2.56, 4.44, 41.92], [2.56, 2.66, 40.13], [1.54, 4.44, 39.62], [2.56, 2.67, 38.0], [1.54, 4.44, 37.47], [3.58, 4.44, 35.69], [1.54, 4.44, 31.85], [2.98, 1.94, 32.96]], "largest_force_eV_per_A": 0.026}, "notes_on_the_results": {"warnings": ["The slab of SiC carries a field, by which its levels are put 0.40 eV higher at the interface than in its middle. The values are less sure for that.", "Alone, the slab of SiC has states deep in its gap, as a face that isn't fully reconstructed does. Its bare levels, the dipole and the work may therefore be far from a real surface's, and so may the line-up where the crystals hardly bond.", "The joined cell has rearranged, moving an atom of Sc in Sc₂O₂S by 2.0 Å, and another search could end elsewhere.", "The crystals have begun to react or mix, and the values include that. These atoms have lost at least half of their shortest bonds to their own crystal, and are bonded to the other: 1 Sc of Sc₂O₂S (from O to C)."]}, "run_times": ["structure search with the learned potential PET-MAD and D3 (125 atoms): 690 s on 16 vCPUs (AMD EPYC).", "r²SCAN+rVV10 potentials and edges of a bulk crystal in our DFT code, 2 runs (8 to 10 atoms): 7 to 9 s each on 16 vCPUs (AMD EPYC, Intel Xeon).", "HSE06 band edges of a bulk crystal in our DFT code, 2 runs (8 to 10 atoms): 6 to 10 s each on 16 vCPUs (AMD EPYC).", "r²SCAN+rVV10 relaxation of a slab in our DFT code, 3 runs (45 to 125 atoms): 32 to 454 s each on 16 vCPUs (AMD EPYC).", "r²SCAN+rVV10 single point of a slab in our DFT code, 3 runs (45 to 125 atoms): 32 to 102 s each on 16 vCPUs (AMD EPYC, Intel Xeon)."]}